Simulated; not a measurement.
{"series": "Adsorption of B2H6 on rutile TiO₂(110)", "what_changes": "how the surface is ended", "about": "These values are gathered from the members' own records, and the series may have further members that aren't given here. A pair of members is compared in the methods that have both. The methods disagree on it if two put it in opposite orders, each by more than any stated margin, and it's otherwise too close to tell if one is within that margin. Signs are counted likewise. A percentage is null where the mean size is within the margin. Agreement between methods doesn't show that they're right.", "quantities": [{"quantity": "adsorption energy, in eV", "methods_and_checks": ["Plane-wave PAW DFT, with one adsorbate in a periodic slab's cell. A learned potential proposed the poses, r²SCAN+rVV10 relaxed the best, and the other functionals took its lowest structure, which they relaxed again on metals and left as it was elsewhere, so another form may be lower in them. Each value is for the lowest structure found in which the adsorbate stays whole, counted from the clean slab and the free adsorbate, and is negative for binding. A member that reacted in every start, or in effect in its lowest structure, is missing. Reactions weren't searched for and no barrier was calculated, so a member with no remark on a lower product may be only metastable too. Members can also differ in their cell, as each one's coverage shows, and unlike surfaces in their slab's thickness and in how fully they're ended."], "members": [{"member": "bare rutile TiO₂(110)", "note": "0.9 per nm²; H partly bonded to the surface's Ti at 2.27 Å; the search also met a lower product of a reaction, at -1.47 eV in r²SCAN+rVV10; that product may have a partly filled band, so its energy may depend more than usual on the coverage; its class is unchecked against measurements; its own record has a doubt", "r²SCAN+rVV10": -0.63, "rev-vdW-DF2": -0.55, "RPBE-D3": -0.57, "HSE06-D3": -0.69, "ωB97M-V": -0.65}, {"member": "chlorinated rutile TiO₂(110), with 2.6 terminal Cl and 2.6 bridging Cl per nm²", "note": "0.9 per nm²; H bonded to the surface's Ti at 2.19 Å; the search also met a lower product of a reaction, at -1.35 eV in r²SCAN+rVV10; its class is unchecked against measurements", "r²SCAN+rVV10": -0.67, "rev-vdW-DF2": -0.58, "RPBE-D3": -0.57, "HSE06-D3": -0.73, "ωB97M-V": -0.74}, {"member": "fluorinated rutile TiO₂(110), with 5.2 terminal F and 5.2 bridging F per nm²", "note": "0.9 per nm²; no bond to the surface; counted from a metastable form of the clean slab; the search also met a lower product of a reaction, at -1.05 eV in r²SCAN+rVV10; that product may have a partly filled band, so its energy may depend more than usual on the coverage; its class is unchecked against measurements; its own record has a doubt", "r²SCAN+rVV10": -0.21, "rev-vdW-DF2": -0.19, "RPBE-D3": -0.22, "HSE06-D3": -0.28, "ωB97M-V": -0.23}], "agreement": {"margin": 0.05, "all methods": {"on_each_member's_sign": {"agree": 3, "disagree": 0}, "on_each_pair's_order": {"agree": 2, "disagree": 0, "too_close_to_tell": 1}}, "rev-vdW-DF2 against r²SCAN+rVV10": {"on_each_member's_sign": {"agree": 3, "disagree": 0}, "on_each_pair's_order": {"agree": 2, "disagree": 0, "too_close_to_tell": 1}, "mean_difference": 0.0633, "mean_absolute_difference_as_percent_of_the_mean_size": 12.6, "mean_absolute_difference_in_changes_between_members_as_percent_of_their_mean_size": 15.2}, "RPBE-D3 against r²SCAN+rVV10": {"on_each_member's_sign": {"agree": 3, "disagree": 0}, "on_each_pair's_order": {"agree": 2, "disagree": 0, "too_close_to_tell": 1}, "mean_difference": 0.05, "mean_absolute_difference_as_percent_of_the_mean_size": 11.3, "mean_absolute_difference_in_changes_between_members_as_percent_of_their_mean_size": 23.9}, "HSE06-D3 against r²SCAN+rVV10": {"on_each_member's_sign": {"agree": 3, "disagree": 0}, "on_each_pair's_order": {"agree": 2, "disagree": 0, "too_close_to_tell": 1}, "mean_difference": -0.0633, "mean_absolute_difference_as_percent_of_the_mean_size": 12.6, "mean_absolute_difference_in_changes_between_members_as_percent_of_their_mean_size": 2.2}, "ωB97M-V against r²SCAN+rVV10": {"on_each_member's_sign": {"agree": 3, "disagree": 0}, "on_each_pair's_order": {"agree": 2, "disagree": 0, "too_close_to_tell": 1}, "mean_difference": -0.0367, "mean_absolute_difference_as_percent_of_the_mean_size": 7.3, "mean_absolute_difference_in_changes_between_members_as_percent_of_their_mean_size": 10.9}}}]}